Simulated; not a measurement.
{"property": "local vibrational modes of a defect", "host": "wurtzite GaN", "formula": "GaN", "defect": "P on a site of N paired with an interstitial N", "symbol": "P_N–N_i", "charge": "+1", "space_group_of_the_host": "P6_3mc", "series": ["Local modes of P on a site of N paired with another defect, in wurtzite GaN", "Local modes of P_N–N_i in wurtzite GaN, by charge", "Local modes of P_N–N_i(+1) across hosts"], "method": "Every value is calculated by DFT, and not measured, in the plane-wave PAW program VASP 6.6.1, and is in the meta-GGA r²SCAN unless it's under another method's name. The cell has 72 sites, on the lattice of r²SCAN in our DFT code, with one mean-value k-point, a cutoff of 500 eV and the PAW files Ga_d_GW, N_GW_new and P_GW. Its charge has a uniform background, and its forces no correction for that. Each run began with a rough one in PBEsol, from neutral atoms, whose mismatch in charge can set off a BRMIX warning there. The form and spin that it starts from were the lowest at this charge in HSE06, in a search of many sites, shapes and spins in our DFT code, on an earlier build, in which this charge is stable for some Fermi levels. That leaves out states whose carrier spreads into the host's bands. Such a search misses a lower form in about 4% of cases. r²SCAN relaxed that start, and moved each light atom (P#2 and N#1) by ±0.02 Å along three axes. The other force constants began as the perfect supercell's in r²SCAN, with guessed springs for new bonds. Those that a local mode needs were then calculated, by further moves along it, until at least 95% of it lay along calculated moves. That analysis is by our own code. To compare methods, the screened hybrid HSE06 and the GGAs PBEsol and RPBE were each set to relax the defect in that cell, and to move it there along the highest of those modes, up to three (only the highest of a degenerate set), allowing for a small change in their shape. All keep that one lattice. Each method's own would change its values. There is no dispersion term, spin–orbit coupling, temperature or zero-point expansion of the lattice.", "lab_check": "For modes of heavier atoms, r²SCAN passed a check against 45 measured lines in semiconductors, with none in an oxide. It found no mode for one. Its harmonic values of the rest were 2.0% off on average and 9% at worst, and its changes between defects in one host were 8% off, with the right sign in 269 of the 270 that were over 3%. HSE06 was about 2% off, and PBEsol and RPBE 3 to 4% too low. Over both H and heavier atoms, 45 isotope shifts were 4.6% off. Most of the measured lines were read in abstracts, reviews and tables, and no mode in a gap of the host's bands was among them.", "known_error": "In 95 defects in oxides, nitrides and other crystals with wide gaps, a cell of about twice this size changed local modes by 0.5% on average and 2.6% at most, but for one that relaxed otherwise. A 2×2×2 k-mesh changed those of about 120 defects by 0.2% on average and 3% at most. Harder PAW files at 950 eV changed 115 defects' modes by 0.5% on average and 7% at most. Moving every atom changed three defects' by at most 0.2%. A mode near a band's edge can count as local in one cell and not in another, and one can be missed if it's weakly localised, above all in a gap, or if it lies mostly on a displaced neighbour. Under 1,000 cm⁻¹ HSE06's values, which come from its forces, are now and then rough. ", "definitions": "A local mode here lies outside the perfect crystal's phonon bands (over 1% above their top, or in a gap and 2.5% clear of them), and has at least 30% of its kinetic energy on the light atoms and their neighbours. The defect's other atoms may have modes of their own, which are given apart, and only where they were calculated and lie over 2% above the bands. The point group is that of the atoms within about 3 Å of the defect, to 0.05 Å. Modes that it makes degenerate are given as one, at their mean, since the cell's shape and its k-points can split them, and can lower the point group too. Wavenumbers are harmonic unless they're called anharmonic, and are for each element's commonest isotope. Whether a mode shows in infrared absorption or Raman scattering isn't calculated. A light atom's force constants and own wavenumbers are with every other atom held, along its three principal axes, and aren't lines of a spectrum. Its quartiles are those of the wavenumbers among which its kinetic energy along that axis is shared once all atoms move. Inside the host's bands these are rough, since they rest mostly on the perfect crystal's force constants, and are no sharp lines. A small v is a vacancy.", "structure_in_r²SCAN": {"shape": "One Ga lies between the sites, with 3 N at 1.86 to 2.29 Å, 1 P at 2.11 Å and 2 Ga at 2.59 to 2.62 Å. One P lies between the sites, with 2 N at 1.74 to 1.78 Å and 4 Ga at 2.11 to 2.67 Å. A 4-fold site of Ga is empty, 1.18 Å from the Ga and 1.03 Å from the P. Those two atoms are 2.11 Å apart.", "point_group": "C1", "atoms_Å": {"N#1": "0.000 0.000 0.000", "P#2": "2.352 0.135 1.441", "N#3": "2.207 0.893 3.004", "N#4": "3.815 -0.068 0.443", "Ga#5": "-1.317 0.982 0.942", "Ga#6": "0.275 -0.041 -1.884", "Ga#7": "1.365 1.367 0.042", "Ga#8": "0.507 -1.677 0.924", "Ga#9": "3.694 -1.962 0.972", "Ga#10": "3.784 -0.041 3.688", "N#11": "1.947 3.137 0.096", "N#12": "-2.855 0.041 0.316", "Ga#13": "2.076 2.803 3.506"}, "largest_force_left_eV/Å": 0.008}, "electrons_in_r²SCAN": {"net_spin_μB": 0, "least_gap_within_one_spin_at_the_k_point_eV": 2.23, "energies_of_other_net_spins_above_it_unrelaxed_eV": {"2 μB": 2.24}}, "top_of_the_host's_phonon_bands_in_r²SCAN": "742 cm⁻¹, from the force constants of a perfect cell of 156 sites. Those lack the long-range field of the longest longitudinal optical waves, which may lie higher, or in a gap. Without that field a gap among the optical bands can also close, and a mode in it then isn't listed.", "local_modes": [{"r²SCAN_wavenumber_cm⁻¹": 793, "degeneracy": 1, "lies": "7% above the host's phonon bands", "shares_of_its_kinetic_energy": {"N#3": 0.42, "P#2": 0.17, "N#4": 0.15, "N#11": 0.1, "Ga#7": 0.02}, "moves_for_a_longest_of_1": {"N#1": "-0.01 0.05 -0.06", "P#2": "-0.23 -0.09 -0.35", "N#3": "0.15 0.61 0.78", "N#4": "0.55 0.24 0.02", "Ga#7": "0.00 -0.10 0.04", "N#11": "0.21 0.41 0.13", "N#12": "-0.10 0.02 0.01"}, "changes_of_bonds_with_those_moves": {"P#2–N#3": 1.29, "P#2–N#4": 0.39, "P#2–Ga#7": -0.38, "P#2–Ga#8": -0.32, "P#2–Ga#10": 0.43, "N#1–Ga#7": -0.1}, "isotopes_in_r²SCAN": [{"change": "¹⁵N in place of ¹⁴N at N#3", "wavenumber_cm⁻¹": 783, "shift_cm⁻¹": -9.0}], "by_method_cm⁻¹": {"r²SCAN": 793, "HSE06": 810, "PBEsol": 766, "RPBE": 781}, "methods'_range_as_%_of_their_mean": 5.6}, {"r²SCAN_wavenumber_cm⁻¹": 763, "degeneracy": 1, "lies": "3% above the host's phonon bands, but so near them that the longest longitudinal optical waves, which the cell lacks, may reach it", "shares_of_its_kinetic_energy": {"N#1": 0.33, "N#12": 0.12, "N#3": 0.1, "N#11": 0.08, "N#4": 0.07, "P#2": 0.04}, "moves_for_a_longest_of_1": {"N#1": "0.69 -0.17 -0.71", "P#2": "-0.12 0.08 0.19", "N#3": "0.04 -0.32 -0.43", "N#4": "0.44 0.12 -0.12", "Ga#5": "-0.02 0.05 0.06", "Ga#6": "-0.02 0.01 0.07", "Ga#7": "-0.05 -0.07 0.01", "N#11": "0.37 0.32 0.06", "N#12": "-0.61 0.05 0.03"}, "changes_of_bonds_with_those_moves": {"P#2–N#3": -0.75, "P#2–N#4": 0.63, "P#2–Ga#9": 0.19, "P#2–Ga#10": -0.11, "N#1–Ga#5": 0.99, "N#1–Ga#6": -0.88, "N#1–Ga#7": -0.43}, "direction_of_N#1's_move": "45° from the c axis", "isotopes_in_r²SCAN": [{"change": "¹⁵N in place of ¹⁴N at N#1", "wavenumber_cm⁻¹": 761, "shift_cm⁻¹": -1.7}], "by_method_cm⁻¹": {"r²SCAN": 763, "HSE06": 761, "PBEsol": 737, "RPBE": 749}, "methods'_range_as_%_of_their_mean": 3.4}, {"r²SCAN_wavenumber_cm⁻¹": 760, "degeneracy": 1, "lies": "2% above the host's phonon bands, but so near them that the longest longitudinal optical waves, which the cell lacks, may reach it", "shares_of_its_kinetic_energy": {"N#1": 0.23, "N#4": 0.23, "P#2": 0.08, "N#3": 0.07, "N#12": 0.04}, "moves_for_a_longest_of_1": {"N#1": "-0.59 0.23 0.78", "P#2": "-0.26 0.13 0.27", "N#3": "0.11 -0.36 -0.41", "N#4": "0.92 0.30 -0.18", "Ga#5": "0.04 -0.05 -0.05", "Ga#6": "0.04 -0.03 -0.06", "Ga#9": "-0.01 -0.06 0.01", "N#11": "0.10 0.11 0.00", "N#12": "0.43 -0.01 0.00"}, "changes_of_bonds_with_those_moves": {"P#2–N#3": -0.86, "P#2–N#4": 1.2, "P#2–Ga#9": 0.34, "P#2–Ga#10": -0.1, "N#1–Ga#5": -1.0, "N#1–Ga#6": 0.92, "N#1–Ga#7": 0.23}, "direction_of_N#1's_move": "39° from the c axis", "isotopes_in_r²SCAN": [{"change": "¹⁵N in place of ¹⁴N at N#1", "no_value": "It then mixes with other modes, or no longer counts as local."}, {"change": "¹⁵N in place of ¹⁴N at N#4", "no_value": "It then mixes with other modes, or no longer counts as local."}], "by_method_cm⁻¹": {"r²SCAN": 760, "HSE06": 777, "PBEsol": 733, "RPBE": 739}, "methods'_range_as_%_of_their_mean": 5.8}, {"r²SCAN_wavenumber_cm⁻¹": 516, "degeneracy": 1, "lies": "in the gap between the host's phonon bands, from 342 to 538 cm⁻¹", "motion": "It's mostly a motion of other atoms, with under a tenth of its kinetic energy on P#2 and N#1.", "shares_of_its_kinetic_energy": {"N#4": 0.56, "N#3": 0.17, "Ga#9": 0.02}, "moves_for_a_longest_of_1": {"N#1": "0.08 -0.08 0.07", "P#2": "0.01 -0.07 0.05", "N#3": "-0.18 -0.30 0.43", "N#4": "-0.17 0.29 -0.94", "Ga#9": "0.01 -0.08 0.05", "N#11": "0.05 -0.02 0.03", "N#12": "0.01 0.00 -0.06"}, "changes_of_bonds_with_those_moves": {"P#2–N#3": 0.26, "P#2–N#4": 0.37, "P#2–Ga#7": 0.12, "N#1–Ga#8": -0.14}, "isotopes_in_r²SCAN": [{"change": "¹⁵N in place of ¹⁴N at N#4", "wavenumber_cm⁻¹": 507, "shift_cm⁻¹": -9.0}]}, {"r²SCAN_wavenumber_cm⁻¹": 492, "degeneracy": 1, "lies": "in the gap between the host's phonon bands, from 342 to 538 cm⁻¹", "shares_of_its_kinetic_energy": {"N#3": 0.47, "N#4": 0.19, "N#1": 0.07, "P#2": 0.04, "Ga#7": 0.04, "Ga#9": 0.03}, "moves_for_a_longest_of_1": {"N#1": "-0.27 -0.23 -0.13", "P#2": "-0.13 0.15 -0.05", "N#3": "0.65 0.55 -0.54", "N#4": "-0.38 0.37 -0.36", "Ga#7": "0.10 -0.02 0.09", "Ga#9": "0.01 -0.10 0.03", "N#11": "0.01 0.09 -0.02", "N#12": "-0.06 0.03 -0.02", "Ga#13": "-0.03 -0.07 0.02"}, "changes_of_bonds_with_those_moves": {"P#2–N#3": -0.33, "P#2–Ga#7": -0.3, "P#2–Ga#9": 0.27, "P#2–Ga#10": 0.14, "N#1–Ga#7": 0.42}, "isotopes_in_r²SCAN": [{"change": "¹⁵N in place of ¹⁴N at N#1", "wavenumber_cm⁻¹": 491, "shift_cm⁻¹": -1.4}, {"change": "¹⁵N in place of ¹⁴N at N#3", "wavenumber_cm⁻¹": 483, "shift_cm⁻¹": -9.0}]}, {"r²SCAN_wavenumber_cm⁻¹": 361, "degeneracy": 1, "lies": "in the gap between the host's phonon bands, from 342 to 538 cm⁻¹", "shares_of_its_kinetic_energy": {"P#2": 0.5, "N#3": 0.07, "Ga#13": 0.07, "Ga#10": 0.06, "Ga#9": 0.02}, "moves_for_a_longest_of_1": {"N#1": "0.19 0.01 0.11", "P#2": "0.59 0.75 0.31", "N#3": "0.10 0.40 0.39", "N#4": "0.20 -0.05 -0.06", "Ga#5": "-0.01 0.05 0.02", "Ga#6": "-0.01 -0.01 -0.06", "Ga#7": "-0.07 -0.10 0.01", "Ga#8": "-0.08 -0.04 -0.03", "Ga#9": "0.12 -0.07 -0.05", "Ga#10": "-0.08 0.11 -0.19", "N#11": "-0.07 0.03 -0.08", "Ga#13": "-0.02 -0.23 -0.11"}, "changes_of_bonds_with_those_moves": {"P#2–Ga#9": 0.5, "P#2–Ga#8": 1.08, "P#2–Ga#10": -0.73, "N#1–Ga#5": 0.11, "N#1–Ga#6": 0.14, "N#1–Ga#7": -0.26}, "direction_of_P#2's_move": "72° from the c axis"}], "modes_above_the_bands_on_the_defect's_other_atoms": [{"r²SCAN_wavenumber_cm⁻¹": 757, "atom_with_the_largest_share": "N (40%), 3.3 Å from the nearest light atom, with Ga at 1.86 Å, Ga at 1.92 Å, Ga at 1.94 Å and Ga at 1.94 Å"}], "light_atoms_in_r²SCAN": [{"atom": "P#2", "neighbours_Å": {"N#3": 1.743, "N#4": 1.782, "Ga#7": 2.109, "Ga#9": 2.533, "Ga#8": 2.638, "Ga#10": 2.671}, "principal_axes": [{"axis": "-0.56 0.39 -0.73", "force_constant_eV/Å²": 35.7, "own_wavenumber_cm⁻¹": 560, "quartiles_cm⁻¹": [360, 590, 640]}, {"axis": "-0.37 0.67 0.64", "force_constant_eV/Å²": 23.1, "own_wavenumber_cm⁻¹": 451, "quartiles_cm⁻¹": [230, 340, 590]}, {"axis": "0.74 0.63 -0.23", "force_constant_eV/Å²": 18.3, "own_wavenumber_cm⁻¹": 401, "quartiles_cm⁻¹": [290, 360, 360]}]}, {"atom": "N#1", "neighbours_Å": {"Ga#5": 1.893, "Ga#6": 1.904, "Ga#7": 1.933, "Ga#8": 1.981}, "principal_axes": [{"axis": "-0.57 0.21 0.80", "force_constant_eV/Å²": 25.5, "own_wavenumber_cm⁻¹": 704, "quartiles_cm⁻¹": [690, 760, 760]}, {"axis": "0.57 -0.60 0.56", "force_constant_eV/Å²": 19.1, "own_wavenumber_cm⁻¹": 609, "quartiles_cm⁻¹": [590, 610, 680]}, {"axis": "0.59 0.78 0.22", "force_constant_eV/Å²": 16.2, "own_wavenumber_cm⁻¹": 562, "quartiles_cm⁻¹": [530, 570, 610]}]}], "bonds_by_method_Å": {"mean from P#2 to N#3 and N#4": {"r²SCAN": 1.763, "HSE06": 1.758, "PBEsol": 1.774, "RPBE": 1.77}, "mean from N#1 to Ga#5, Ga#6 and Ga#7": {"r²SCAN": 1.91, "HSE06": 1.906, "PBEsol": 1.912, "RPBE": 1.918}}, "host_crystal": {"primitive_cell_Å": ["3.1839 0.0000 0.0000", "-1.5920 2.7574 0.0000", "0.0000 0.0000 5.1846"], "supercell_matrices": {"72 sites": [[-2, 1, 1], [2, -1, 1], [3, 3, 1]]}}, "run_times": ["r²SCAN relaxation, force constants and local modes, in VASP, in the small cell (73 atoms): 6,089 s on 16 vCPUs (AMD EPYC).", "HSE06 relaxation and displacements, in VASP, in the small cell (73 atoms): 4,021 s on 32 vCPUs (AMD EPYC).", "PBEsol relaxation and displacements, in VASP, in the small cell (73 atoms): 544 s on 16 vCPUs (AMD EPYC).", "RPBE relaxation and displacements, in VASP, in the small cell (73 atoms): 962 s on 16 vCPUs (AMD EPYC).", "r²SCAN single point at another spin, in VASP, in the small cell (73 atoms): 256 s on 16 vCPUs (Intel Xeon)."]}